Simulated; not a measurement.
{"formula": "Ba3Si2P4", "space_group": "C2/c", "property": "Seebeck coefficient against doping and temperature", "of": {"carriers": "holes"}, "method": {"name": "Boltzmann equation at a constant relaxation time, on HSE06's bands with spin–orbit coupling, as our own script fitted them to its levels and r²SCAN's", "program": "The DFT code and BoltzTraP2 26.3.1", "known_error": "In our tests on 16 doped crystals with gaps under 1 eV in r²SCAN, it missed 66 measured coefficients by 20 μV/K in the median, and nine in ten by under 70. Our checks add no k-points between the lines that a note describes, so a value can occasionally be off by several times what they show, above all where many bands cross near an edge, as in a supercell."}, "notes": ["Each mass is that of one parabolic band with as many holes and the same conductivity or Seebeck coefficient.", "The values without an axis are for grains of all orientations side by side. In so low a symmetry the axes are the conductivity's principal ones, which are found anew at each doping and temperature.", "While one sign of carrier conducts, the coefficient depends on how the relaxation time changes with energy, and not on its length. The second set of values has scattering in proportion to the density of states, which in doped crystals missed measurements by more, nearly always falling short, and sometimes had the wrong sign.", "The highest power factor is sought among the dopings of 10¹⁷ to 10²¹ per cm³ that give the coefficient the carriers' own sign, and leave the Fermi level within 0.5 eV of the gap.", "Doping only moves the Fermi level in the static crystal's bands, which is crude at 10²¹ per cm³. Phonon drag and polarons are left out, and whether the crystal can be so doped or so heated isn't calculated."], "caution": "Some of these results are doubtful; see the notes after them.", "values": {"net_doping_per_cm3": [1e+18, 1e+19, 1e+20, 1e+21], "seebeck_coefficient_microvolt_per_K": {"300 K": [567, 370, 184, 52], "600 K": [656, 458, 263, 87], "900 K": [678, 502, 306, 119]}, "seebeck_coefficient_with_scattering_by_density_of_states_microvolt_per_K": {"300 K": [509, 312, 129, 34], "600 K": [602, 404, 212, 56], "900 K": [555, 454, 260, 81]}, "seebeck_coefficient_by_axis_microvolt_per_K": {"best conducting": {"300 K": [573, 376, 191, 49], "600 K": [658, 460, 264, 79], "900 K": [677, 496, 299, 105]}, "second": {"300 K": [554, 356, 186, 48], "600 K": [657, 459, 264, 88], "900 K": [657, 501, 304, 115]}, "third": {"300 K": [570, 373, 169, 65], "600 K": [652, 454, 261, 104], "900 K": [703, 518, 323, 152]}}, "conductivity_over_relaxation_time_1e18_per_ohm_m_s": {"300 K": [0.024, 0.24, 2.2, 16], "600 K": [0.019, 0.19, 1.8, 14], "900 K": [0.016, 0.15, 1.5, 12]}, "conductivity_over_relaxation_time_by_axis_1e18_per_ohm_m_s": {"best conducting": {"300 K": [0.035, 0.35, 3.4, 26], "600 K": [0.029, 0.29, 2.8, 22], "900 K": [0.024, 0.24, 2.3, 18]}, "second": {"300 K": [0.018, 0.18, 1.7, 12], "600 K": [0.014, 0.14, 1.4, 11], "900 K": [0.012, 0.12, 1.2, 9.3]}, "third": {"300 K": [0.018, 0.18, 1.6, 9.9], "600 K": [0.013, 0.13, 1.2, 9.5], "900 K": [0.011, 0.11, 1.1, 9.1]}}, "undoped_seebeck_coefficient_microvolt_per_K": {"600 K": -596, "900 K": -461}, "undoped_seebeck_coefficient_with_scattering_by_density_of_states_microvolt_per_K": {"600 K": -990, "900 K": -671}, "undoped_seebeck_coefficient_by_axis_microvolt_per_K": {"best conducting": {"600 K": -844, "900 K": -613}, "second": {"600 K": -494, "900 K": -395}, "third": {"600 K": -29, "900 K": -186}}, "undoped_conductivity_over_relaxation_time_1e18_per_ohm_m_s": {"600 K": 4.3e-05, "900 K": 0.0043}, "undoped_conductivity_over_relaxation_time_by_axis_1e18_per_ohm_m_s": {"best conducting": {"600 K": 5.7e-05, "900 K": 0.0056}, "second": {"600 K": 5.6e-05, "900 K": 0.0055}, "third": {"600 K": 1.5e-05, "900 K": 0.0018}}, "undoped_carriers_of_each_sign_per_cm3": {"600 K": 530000000000000.0, "900 K": 6e+16}, "fermi_level_below_the_valence_band_top_eV": {"300 K": [-0.11, -0.05, 0.02, 0.16], "600 K": [-0.28, -0.16, -0.03, 0.15], "900 K": [-0.47, -0.29, -0.1, 0.12]}, "conductivity_mass_in_electron_masses": {"300 K": [1.2, 1.2, 1.3, 1.8], "600 K": [1.5, 1.5, 1.5, 2.0], "900 K": [1.8, 1.8, 1.9, 2.3]}, "seebeck_mass_in_electron_masses": {"300 K": [1.8, 1.8, 1.8, 1.8], "600 K": [1.8, 1.8, 1.8, 1.5], "900 K": [1.7, 1.7, 1.7, 1.5]}, "highest_power_factor_over_relaxation_time_1e10_W_per_m_K2_s": {"300 K": 8.0, "600 K": 16, "900 K": 20}, "doping_at_that_power_factor_per_cm3": {"300 K": 2e+20, "600 K": 3e+20, "900 K": 4e+20}, "seebeck_coefficient_at_that_power_factor_microvolt_per_K": {"300 K": 147, "600 K": 172, "900 K": 182}, "gap_of_these_bands_eV": 1.24}, "structure": {"cell": {"a": 9.399, "b": 16.993, "c": 7.53, "beta": 122.49}, "sites": [["Ba", "4e", 0, 0.0559, 0.25], ["Ba", "4e", 0, 0.5641, 0.25], ["Ba", "4e", 0, 0.8068, 0.25], ["Si", "8f", 0.1507, 0.3173, 0.3456], ["P", "8f", 0.2392, 0.4239, 0.256], ["P", "8f", 0.2452, 0.1982, 0.2998]], "relaxed_in": "r²SCAN+rVV10", "starting_structure": "a guess, made by putting other elements into another crystal's structure, and relaxing or resizing it with learned potentials"}, "ground_state": {"method": "r²SCAN+rVV10", "program": "dft", "energy_above_hull_meV_per_atom": 5, "magnetic_order": "none"}, "notes_on_the_results": {"notes": ["The bands are r²SCAN's, corrected by a fit to HSE06's own levels at 35 k-points. Near the edges the fit misses a point that is left out of it by about 3 meV, on average.", "The bands have a gap of 1.24 eV.", "Within 0.3 eV of their top, the valence bands have maxima at a point near k = (0.35, 0.02, −0.43) (2 valleys). Here k is in the reciprocal axes of the conventional cell. Valleys with a barrier of under 15 meV between them count as one. Where two bands cross, the interpolation can make the crossing look like a valley.", "The sums count the calculated bands' states within 1.2 eV of the band edges, with BoltzTraP2's limit on the Fermi function's argument (fd._FD_XMAX) set to 60. For the second set, our script finds the mean squared velocity at each energy in bins of 0.005 meV, on up to eight randomly shifted k-meshes.", "BoltzTraP2 interpolated the bands from 652 k-points that symmetry leaves distinct, and misses further points near the edges by about 2 meV. The crystal's lattice planes lie up to 8.5 Å apart, so each k-point near a band edge was put on a line of 16 across the zone, at right angles to those planes. As a check, the sums were repeated with lines of half as many, and with a Fourier series that is smoother from one line to the next, each time with other random shifts. That changes the given tables of Seebeck coefficients and conductivities by 2% or less, with a coefficient's size taken as at least 86 μV/K and at most 500.", "The undoped crystal's own electrons and holes change the coefficient by 10 μV/K or more up to 10¹⁸ per cm³ at 900 K, and the second set's often at heavier doping and lower temperature too. Those values hang on the gap, and on giving electrons and holes the same relaxation time.", "The undoped values hang on the gap, and the coefficient above all on the assumption that electrons and holes have the same relaxation time. At 600 and 900 K they hold only for a perfect crystal, since a real one's defects can outnumber so few carriers. At 300 K so few carriers cross the gap that they aren't given.", "The remaining notes are on the crystal's structure and ground state.", "At its size, the gap in r²SCAN+rVV10 is typically 20 to 40% too narrow, by our tests, and can be under half the real one."]}, "run_times": {"this_property": ["r²SCAN single point (18 atoms, 3×3×3 k-mesh): 13 s on 4 vCPUs (AMD EPYC).", "r²SCAN single point (18 atoms, 80 k-points): 10 s on 16 vCPUs (AMD EPYC).", "r²SCAN single point with band energies, 3 runs (18 atoms, 48 k-points): from 12 s (bands at 25 k-points) to 16 s (bands at 98 k-points) on 16 vCPUs (AMD EPYC), summing to 41 s.", "r²SCAN+SOC single point with band energies, 5 runs (18 atoms, 36 k-points): from 17 s (bands at 5 k-points) to 90 s (bands at 99 k-points) on 16 vCPUs (AMD EPYC), summing to 4.8 min.", "Gaussian-process model of a hybrid's correction to the bands, 3 runs: 2 s each on 4 vCPUs (AMD EPYC), summing to 6 s.", "HSE06+SOC single point with band energies, 2 runs (18 atoms, 9 k-points, light settings): 2.9 min (bands at 18 k-points) and 2.9 min (bands at 12 k-points) on 16 vCPUs (AMD EPYC).", "r²SCAN+SOC single point with band energies, 4 runs (18 atoms, 36 k-points, bands at 103 k-points): 3.5 to 5.5 min each on 16 vCPUs (Intel Xeon), summing to 19 min.", "BoltzTraP2, band interpolation and Boltzmann transport, 3 runs (18 atoms, 13 bands): from 8 s (508 irreducible k-points) to 13 s (652 irreducible k-points) on 4 vCPUs (AMD EPYC), summing to 32 s.", "BoltzTraP2, band interpolation and search for valleys (18 atoms, 13 bands, 246 irreducible k-points): 3 s on 4 vCPUs (AMD EPYC).", "Together these used 8.2 vCPU-hours."]}}